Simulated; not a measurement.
{"formula": "Sr2Y2Ge2O", "space_group": "I4/mmm", "property": "Bader charges", "method": {"name": "r²SCAN, with Bader's analysis of the density", "program": "our DFT code", "known_error": "In our tests on over 100 crystals, our DFT code's and VASP's mean charges of an element differed by 0.01 e in the median, and by about 0.3 e at most, in perchlorates, where our DFT code's match a calculation with all the electrons."}, "notes": ["A Bader charge is not an oxidation state: in a salt it's usually smaller, and in an alloy it also counts how the atoms share the space.", "Our own script averages the atoms' charges, and gives any maximum of the density on a bond between two like atoms of a non-metal or metalloid to those atoms.", "Electrons between the atoms, as in an electride, count as an atom's unless the density has a maximum there."], "caution": "The crystal's structure or ground state is in some doubt; see the notes after the results.", "structure": {"cell": {"a": 4.645, "c": 16.532}, "sites": [["Sr", "4e", 0, 0, 0.1755], ["Y", "4c", 0, 0.5, 0], ["Ge", "4e", 0, 0, 0.3767], ["O", "2a", 0, 0, 0]], "relaxed_in": "r²SCAN", "starting_structure": "a guess, made by putting other elements into another crystal's structure, and relaxing or resizing it with learned potentials"}, "values": {"mean_charges_e": {"Sr": 1.37, "Y": 1.69, "Ge": -2.29, "O": -1.53}, "mean_basin_volumes_Å3": {"Sr": 21.9, "Y": 15.7, "Ge": 44.4, "O": 14.3}}, "ground_state": {"method": "r²SCAN", "program": "our DFT code", "energy_above_hull_meV_per_atom": 0, "magnetic_order": "none"}, "notes_on_the_results": {"notes": ["The remaining notes are on the crystal's structure and ground state.", "The ground state's bands, in r²SCAN, touch or overlap only slightly, and that functional can close a real gap."]}, "run_times": {"this_property": ["Our DFT code, r²SCAN single point with Bader charges (7 atoms, 512 k-points): 21 s on 4 vCPUs (AMD EPYC)."]}}